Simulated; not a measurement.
{"series": "Paramagnetic defects on a site of Sn in rutile SnO₂, at the charge +2", "what_changes": "what is there (a small v is a vacancy)", "about": "These values are gathered from the members' own records, and the series may have further members that aren't given here. A pair of members is compared in the methods that have both. The methods disagree on it if two put it in opposite orders, each by more than any stated margin, and it's otherwise too close to tell if one is within that margin. Signs are counted likewise. A percentage is null where the mean size is within the margin. Agreement between methods doesn't show that they're right.", "quantities": [{"quantity": "the principal hyperfine coupling of ¹⁷O, for the shell and along the axis where it's largest in HSE06, in MHz", "methods_and_checks": ["These are calculated by DFT in VASP, in HSE06, a dielectric-dependent PBE0, r²SCAN and PBEsol, all at HSE06's static structure, with no spin–orbit coupling. Even in the hybrids, a small isotropic part can be off by tens of per cent or more for that reason, as each record's tests on radicals show. Each cell has one k-point. For the same spin density a coupling goes as 1/S. Against measured couplings, HSE06's median error in size was 7% for nuclei other than transition-metal guests' own, which passed our check, and 39% for those, which missed it: d³ and d⁵ ions were too small, and the d⁷ and d⁸ ions of Co, Ni and Cu too large."], "members": [{"member": "Cr_Sn, S = 1", "note": "a core term was replaced from the other methods", "HSE06": -161.0, "DD-PBE0": -161.0, "r²SCAN": -169.0, "PBEsol": -84.5}, {"member": "Ir_Sn, S = 1/2", "note": "the PAW file's error in its metal's a is large", "HSE06": -48.5, "DD-PBE0": -47.9, "r²SCAN": -43.3, "PBEsol": -31.1}, {"member": "Re_Sn, S = 1/2", "HSE06": -12.1, "DD-PBE0": -12.2, "r²SCAN": -17.1, "PBEsol": -13.9}, {"member": "Tc_Sn, S = 1/2", "HSE06": -12.7, "DD-PBE0": -12.7, "r²SCAN": -16.3, "PBEsol": -13.1}, {"member": "Zn_Sn, S = 2", "note": "perhaps not the lowest state", "HSE06": -79.8, "DD-PBE0": -79.7, "r²SCAN": -89.7}], "agreement": {"margin": 1.0, "all methods": {"on_each_member's_sign": {"agree": 5, "disagree": 0}, "on_each_pair's_order": {"agree": 9, "disagree": 0, "too_close_to_tell": 1}}, "DD-PBE0 against HSE06": {"on_each_member's_sign": {"agree": 5, "disagree": 0}, "on_each_pair's_order": {"agree": 9, "disagree": 0, "too_close_to_tell": 1}, "mean_difference": 0.12, "mean_absolute_difference_as_percent_of_the_mean_size": 0.3, "mean_absolute_difference_in_changes_between_members_as_percent_of_their_mean_size": 0.4}, "r²SCAN against HSE06": {"on_each_member's_sign": {"agree": 5, "disagree": 0}, "on_each_pair's_order": {"agree": 9, "disagree": 0, "too_close_to_tell": 1}, "mean_difference": -4.26, "mean_absolute_difference_as_percent_of_the_mean_size": 10.1, "mean_absolute_difference_in_changes_between_members_as_percent_of_their_mean_size": 9.5}, "PBEsol against HSE06": {"on_each_member's_sign": {"agree": 4, "disagree": 0}, "on_each_pair's_order": {"agree": 5, "disagree": 0, "too_close_to_tell": 1}, "mean_difference": 22.9, "mean_absolute_difference_as_percent_of_the_mean_size": 41.0, "mean_absolute_difference_in_changes_between_members_as_percent_of_their_mean_size": 52.4}}}, {"quantity": "the principal hyperfine coupling of ¹¹⁹Sn, for the shell and along the axis where it's largest in HSE06, in MHz", "methods_and_checks": ["These are calculated by DFT in VASP, in HSE06, a dielectric-dependent PBE0, r²SCAN and PBEsol, all at HSE06's static structure, with no spin–orbit coupling. Even in the hybrids, a small isotropic part can be off by tens of per cent or more for that reason, as each record's tests on radicals show. Each cell has one k-point. For the same spin density a coupling goes as 1/S. Against measured couplings, HSE06's median error in size was 7% for nuclei other than transition-metal guests' own, which passed our check, and 39% for those, which missed it: d³ and d⁵ ions were too small, and the d⁷ and d⁸ ions of Co, Ni and Cu too large."], "members": [{"member": "Cr_Sn, S = 1", "note": "a core term was replaced from the other methods", "HSE06": -212.0, "DD-PBE0": -213.0, "r²SCAN": -303.0, "PBEsol": -405.0}, {"member": "Ir_Sn, S = 1/2", "note": "the PAW file's error in its metal's a is large", "HSE06": 93.9, "DD-PBE0": 93.3, "r²SCAN": 109.0, "PBEsol": 101.0}, {"member": "Re_Sn, S = 1/2", "HSE06": -919.0, "DD-PBE0": -924.0, "r²SCAN": -1207.0, "PBEsol": -1536.0}, {"member": "Tc_Sn, S = 1/2", "HSE06": -631.0, "DD-PBE0": -635.0, "r²SCAN": -846.0, "PBEsol": -1039.0}, {"member": "Zn_Sn, S = 2", "note": "perhaps not the lowest state", "HSE06": 40.6, "DD-PBE0": 40.5, "r²SCAN": 51.7}], "agreement": {"margin": 1.0, "all methods": {"on_each_member's_sign": {"agree": 5, "disagree": 0}, "on_each_pair's_order": {"agree": 10, "disagree": 0}}, "DD-PBE0 against HSE06": {"on_each_member's_sign": {"agree": 5, "disagree": 0}, "on_each_pair's_order": {"agree": 10, "disagree": 0}, "mean_difference": -2.14, "mean_absolute_difference_as_percent_of_the_mean_size": 0.6, "mean_absolute_difference_in_changes_between_members_as_percent_of_their_mean_size": 0.5}, "r²SCAN against HSE06": {"on_each_member's_sign": {"agree": 5, "disagree": 0}, "on_each_pair's_order": {"agree": 10, "disagree": 0}, "mean_difference": -114.0, "mean_absolute_difference_as_percent_of_the_mean_size": 32.7, "mean_absolute_difference_in_changes_between_members_as_percent_of_their_mean_size": 30.9}, "PBEsol against HSE06": {"on_each_member's_sign": {"agree": 4, "disagree": 0}, "on_each_pair's_order": {"agree": 6, "disagree": 0}, "mean_difference": -303.0, "mean_absolute_difference_as_percent_of_the_mean_size": 66.0, "mean_absolute_difference_in_changes_between_members_as_percent_of_their_mean_size": 60.4}}}]}